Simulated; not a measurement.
{"property": "nucleation of a metal on a surface: a small cluster, flat against heaped", "metal": "Ti", "atoms": 5, "substrate": "bare GaN(10-10)", "series": ["Ti clusters on bare GaN(10-10), by the number of atoms", "Clusters of 5 atoms on bare GaN(10-10), by the metal", "Clusters of 5 Ti atoms, by the substrate"], "slab": "The slab was cut from the bulk crystal, with 4 bilayers and a bare, relaxed back. The lowest 2 are held. Its cell has 96 atoms.", "method": "Plane-wave PAW DFT, with a dipole correction, a 2×2 k-mesh and 0.03 eV of Gaussian smearing, from which the energies are extrapolated to none. r²SCAN+rVV10 (cutoff 510 eV) chose the structures. PBEsol (510 eV) and rev-vdW-DF2 (510 eV) relaxed those again wherever they give a value, with no wider search. All are on r²SCAN+rVV10's lattice. In the DFT code each final energy had a search for lower electronic states with collinear spins, which doesn't try every magnetic order. There is no spin–orbit, zero-point or thermal term, and no vibrations were calculated. The free atom is in each method's lowest state, which needn't be the real atom's.", "search": "The learned potentials PET-MAD-S v1.6.0 and PET-OMat-S v1.0.0 (with D3) and a third one relaxed 470 random, grown and altered starts, and any that split or came within 4.3 Å of its periodic image was dropped. r²SCAN+rVV10 at 450 eV on a 1×1 k-mesh shifted off Γ began to relax 24 of their low structures, and went on with 9, of which 4 had the full settings. A potential also chose some of the relaxations' steps, but every structure here ends on DFT's own forces (at most 0.06 eV/Å, or 0.08 in the other relaxed methods).", "definitions": "A cluster is heaped if an atom sits on top of others, or stands over 1.2 Å above one and clearly further from the slab, so an upright one counts. Any other is called flat, and can be tilted, puckered or even three-dimensional. Either may be a saddle. One under which a bond of the slab has parted counts apart, as reacted. Reactions, alloying and defects weren't searched for. But for their difference, the energies are of the lower of flat and heaped, and a positive binding is a gain.", "known_errors": "This method missed our own marks against measurements. In r²SCAN+rVV10, dimers' binding on metals had a median error of 47% (0.09 eV; always guessing the measured median gives 34%), too strong in 6 of 14, with the right sign in 10 of 11 changes over 0.1 eV. Lone atoms' binding, nearly all on metals, had a median error of 26% (0.53 eV; always guessing the measured median gives 15%), too strong in 21 of 26, with the right sign in 48 of 62 changes over 0.1 eV. Whether the flat cluster of six is the lower gave the observed wetting in 50 of 59 pairs, and wrongly said 'wets' in 9 and 'does not wet' in 0, while guessing that metals alone are wetted gets 50. No nitride, silica or passivated face was among these. A search of twice the effort from another seed, on 25 random pairs of this sort, ended over 0.1 eV lower for 8 of 129 structures and as much higher for 1 (by at most 1.2 eV, or 11% of that one's binding against free atoms). It found 6 forms that the first hadn't, and missed 3. With a denser mesh (and a metal one layer thicker) or a wider sheet, the binding per atom of 12 clusters of four against free atoms moved by at most 0.09 eV (2%). Heaped less flat moved by at most 0.11 eV (10% of its mean size), but for one case whose new search missed the lowest heap, by 2.0 eV.", "doubts": ["Some of these results are doubtful; see the notes after them."], "energies_eV": {"heaped less flat, for the whole cluster (positive if flat is lower)": {"r²SCAN+rVV10": 0.48, "PBEsol": 0.07, "rev-vdW-DF2": 0.26}, "binding per atom, against lone adatoms": {"r²SCAN+rVV10": -0.04, "PBEsol": 0.08, "rev-vdW-DF2": -0.08}, "binding of the last atom, against a lone adatom": {"r²SCAN+rVV10": -0.2, "PBEsol": -0.19, "rev-vdW-DF2": -0.39}, "energy per atom over the bulk metal": {"r²SCAN+rVV10": 0.52, "PBEsol": 0.78, "rev-vdW-DF2": 0.61}, "binding per atom, against free atoms": {"r²SCAN+rVV10": 4.35, "PBEsol": 5.04, "rev-vdW-DF2": 4.78}, "binding against two clusters, of 3 and 2 atoms": {"r²SCAN+rVV10": -0.83}}, "agreement_on_the_sign": {"heaped less flat, for the whole cluster (positive if flat is lower)": "all 3 methods agree", "binding per atom, against lone adatoms": "the methods disagree"}, "reacted_over_the_lowest_intact_in_r²SCAN+rVV10_eV": -2.9, "structures_in_r²SCAN+rVV10": {"surface_cell_ang": [[10.85, 0.0], [-4.94, 9.09]], "flat": {"shape": "planar", "raised_atoms": 0, "distances_between_neighbours_ang": [2.66, 2.66, 2.88, 2.9, 2.97, 2.97], "each_atom's_nearest_in_the_slab_ang": ["Ga 2.73, Ga 2.73", "N 1.84", "N 1.83", "N 1.84", "N 1.85"], "heights_over_the_clean_slab's_highest_atom_but_H_ang": [2.42, 1.7, 1.69, 1.75, 1.78], "largest_move_of_a_slab_atom_but_H_ang": 0.63, "bader_charge_e": 3.59, "atoms'_Hirshfeld_moments_muB": [2.3, 0.9, -0.1, -0.1, 0.8], "moment_of_the_cell_muB": 4.0, "highest_filled_and_lowest_empty_level_on_the_mesh_from_the_vacuum_eV": [-3.63, -3.12], "binding_within_the_cluster_lifted_off_and_frozen_eV": 6.44, "binding_of_that_frozen_cluster_to_the_slab_eV": 15.31, "distance_to_its_periodic_image_ang": 5.3, "atoms_from_its_middle_ang": ["Ti 0.02 -0.02 0.55", "Ti -2.35 1.61 -0.17", "Ti 0.00 2.86 -0.18", "Ti -0.02 -2.84 -0.12", "Ti 2.34 -1.61 -0.09"], "nearest_slab_atoms_ang": ["N 0.36 2.72 -1.97", "N -2.47 1.18 -1.95", "N 0.01 -3.33 -1.90", "N 2.78 -1.81 -1.87", "Ga 1.28 0.89 -1.70", "Ga -1.44 -0.59 -1.69", "Ga 1.02 -5.15 -1.57", "Ga 3.78 -3.67 -1.57", "Ga -1.39 2.56 -2.82", "Ga 1.08 -1.99 -2.81", "Ga 1.47 4.10 -2.75", "Ga -1.74 -3.55 -2.74", "Ga -4.23 1.01 -2.74", "Ga 3.92 -0.48 -2.73", "N 0.16 -0.29 -2.83"]}, "heaped": {"shape": "three-dimensional", "raised_atoms": 1, "distances_between_neighbours_ang": [2.61, 2.61, 2.63, 2.63, 2.98, 3.02, 3.3, 3.31], "each_atom's_nearest_in_the_slab_ang": ["N 2.15, N 2.16", "N 2.19, N 2.41, N 2.46, Ga 2.51", "Ga 2.79", "N 2.15, N 2.16", "N 2.19, N 2.41, N 2.46, Ga 2.51"], "heights_over_the_clean_slab's_highest_atom_but_H_ang": [1.54, 1.27, 2.77, 1.54, 1.27], "largest_move_of_a_slab_atom_but_H_ang": 0.78, "bader_charge_e": 4.09, "atoms'_Hirshfeld_moments_muB": [1.6, -1.0, 0.5, 1.6, -1.0], "moment_of_the_cell_muB": 2.0, "highest_filled_and_lowest_empty_level_on_the_mesh_from_the_vacuum_eV": [-3.64, -3.22], "binding_within_the_cluster_lifted_off_and_frozen_eV": 8.36, "binding_of_that_frozen_cluster_to_the_slab_eV": 12.92, "distance_to_its_periodic_image_ang": 6.8, "atoms_from_its_middle_ang": ["Ti 0.53 2.19 -0.14", "Ti -0.53 -2.14 -0.41", "Ti 0.04 -0.08 1.09", "Ti -2.13 0.75 -0.14", "Ti 2.08 -0.72 -0.41"], "nearest_slab_atoms_ang": ["N -1.02 1.88 -1.60", "N -3.71 0.41 -1.56", "N 1.68 3.34 -1.56", "N 1.32 -2.44 -1.54", "N -1.27 -4.10 -1.60", "N 4.13 -1.16 -1.60", "N 1.68 0.28 -2.62", "N -1.15 -1.26 -2.62", "Ga -0.17 -2.94 -2.76", "Ga 2.56 -1.46 -2.76", "Ga -0.06 0.11 -1.69", "Ga 2.74 1.63 -1.48", "Ga -2.86 -1.41 -1.48", "Ga -2.75 1.73 -2.61", "Ga 0.05 3.25 -2.61"]}, "reacted": {"shape": "planar", "distances_between_neighbours_ang": [2.77, 3.01, 3.1, 3.22, 3.41], "each_atom's_nearest_in_the_slab_ang": ["N 1.90, N 1.91, N 2.01, N 2.06", "N 1.91, N 1.96", "N 1.88", "N 1.84", "N 1.87"], "heights_over_the_clean_slab's_highest_atom_but_H_ang": [0.13, 1.63, 1.64, 1.47, 1.59], "slab_bonds_parted": {"Ga–Ga": 2, "Ga–N": 5}, "largest_move_of_a_slab_atom_but_H_ang": 3.37, "bader_charge_e": 6.06, "atoms'_Hirshfeld_moments_muB": [0.0, 1.2, 1.4, 1.1, 1.5], "moment_of_the_cell_muB": 6.0, "highest_filled_and_lowest_empty_level_on_the_mesh_from_the_vacuum_eV": [-3.61, -3.25], "distance_to_its_periodic_image_ang": 4.7, "atoms_from_its_middle_ang": ["Ti 0.41 2.31 -1.16", "Ti 3.43 1.85 0.34", "Ti -4.01 -2.58 0.35", "Ti -1.24 -1.21 0.18", "Ti 1.40 -0.37 0.30"], "nearest_slab_atoms_ang": ["N -1.04 -1.95 -1.49", "N 1.56 1.49 0.34", "N -3.82 -3.42 -1.32", "N 1.92 2.67 -2.26", "N -0.76 1.20 -2.18", "N 4.42 1.07 -1.17", "N -0.60 4.05 -1.18", "Ga 3.09 3.97 -1.12", "Ga 2.71 -2.16 -1.15", "Ga -5.38 -0.70 -1.06", "Ga 0.23 -0.51 -2.17", "Ga -2.64 0.85 -1.00", "Ga -6.46 -3.92 0.49", "Ga 2.77 0.83 -2.21", "Ga -2.81 -2.04 -2.30", "Ga -0.07 -3.62 -1.42", "Ga -5.56 -3.66 -2.24", "Ga 1.60 3.20 -4.09", "Ga -2.41 3.81 -2.07", "Ga -1.18 1.69 -4.02", "Ga 5.67 2.39 -2.09", "N -3.74 -0.37 -2.21"]}}, "lone_adatom": {"binding_against_the_free_atom_eV": {"r²SCAN+rVV10": 4.39, "PBEsol": 4.96, "rev-vdW-DF2": 4.86}, "in_r²SCAN+rVV10": {"each_atom's_nearest_in_the_slab_ang": ["N 1.87, N 2.01"], "heights_over_the_clean_slab's_highest_atom_but_H_ang": [1.3], "largest_move_of_a_slab_atom_but_H_ang": 0.61, "bader_charge_e": 1.32, "atoms'_Hirshfeld_moments_muB": [1.1], "moment_of_the_cell_muB": 2.0, "highest_filled_and_lowest_empty_level_on_the_mesh_from_the_vacuum_eV": [-4.19, -3.47]}}, "free_atom's_unpaired_electrons": {"r²SCAN+rVV10": 4.0, "PBEsol": 4.0, "rev-vdW-DF2": 3.5, "HSE06+D3(BJ)": 2.0}, "bulk_metal_cohesive_energy_eV": {"r²SCAN+rVV10": 4.88, "PBEsol": 5.82, "rev-vdW-DF2": 5.38}, "clean_slab_in_r²SCAN+rVV10": {"band_edges_from_the_vacuum_on_a_2x2_mesh_through_Gamma_eV": [-5.87, -3.91]}, "other_runs": "Those of the lone adatom, the clean slab and the other references are in this pair's record of two atoms, and each smaller cluster's in its own.", "notes_on_the_results": {"doubts": ["The lone adatom is only metastable. A separate search found one that stretches or opens a bond of the surface, and is more strongly bound by 1.34 eV in PBEsol (21% of its binding) and 1.65 eV in r²SCAN+rVV10 (27% of its binding).", "With 2, 3, 4 and 5 Ti a reacted structure lies lower in r²SCAN+rVV10, so the intact ones that the energies use are only metastable.", "The program questioned the state or energy of the flat cluster of 4 in r²SCAN+rVV10 (reoriented_spins)."]}, "run_times": ["relaxations with a learned potential, and not DFT, 5 runs (101 atoms): 1 to 18 s each on one shared H100.", "search for a cluster's structures on the learned potential PET-MAD-S v1.6.0 (101 atoms): 805 s on 8 vCPUs (AMD EPYC).", "search for a cluster's structures on the learned potential PET-OMat-S v1.0.0 (101 atoms): 652 s on 8 vCPUs (AMD EPYC).", "r²SCAN+rVV10 points of a first look at a cluster, in the DFT code, 9 runs (101 atoms): 330 to 556 s each on 8 vCPUs (AMD EPYC 9755).", "r²SCAN+rVV10 points of a first look at a cluster (first steps chosen on PET-MAD-S v1.6.0, corrected to them), in the DFT code, 10 runs (101 atoms): 257 to 1,393 s each on 8 vCPUs (AMD EPYC 9755).", "r²SCAN+rVV10 points of a first look at a cluster (first steps chosen on PET-OMat-S v1.0.0, corrected to them), in the DFT code, 5 runs (101 atoms): 298 to 514 s each on 8 vCPUs (AMD EPYC 9755, Intel Xeon).", "r²SCAN+rVV10 points that relax a cluster (first steps chosen on PET-OMat-S v1.0.0, corrected to them), in the DFT code, 3 runs (101 atoms): 26 to 34 s each on one H100.", "r²SCAN+rVV10 points that relax a cluster (first steps chosen on PET-MAD-S v1.6.0, corrected to them), in the DFT code, 2 runs (101 atoms): 29 to 34 s each on one H100.", "r²SCAN+rVV10 points that relax a cluster, in the DFT code, 4 runs (101 atoms): 21 to 31 s each on one H100.", "r²SCAN+rVV10 points that relax a cluster, with the search for lower states (first steps chosen on PET-MAD-S v1.6.0, corrected to them), in the DFT code (101 atoms): 65 s on one H100.", "r²SCAN+rVV10 points that relax a cluster, with the search for lower states (first steps chosen on PET-OMat-S v1.0.0, corrected to them), in the DFT code, 2 runs (101 atoms): 63 to 154 s each on one H100.", "r²SCAN+rVV10 points that relax a cluster, with the search for lower states, in the DFT code (101 atoms): 117 s on one H100.", "PBEsol points that relax a cluster, with the search for lower states (first steps chosen on PET-MAD-S v1.6.0, corrected to them), in the DFT code (101 atoms): 38 s on one H100.", "rev-vdW-DF2 points that relax a cluster, with the search for lower states (first steps chosen on PET-MAD-S v1.6.0, corrected to them), in the DFT code (101 atoms): 93 s on one H100.", "r²SCAN+rVV10 single points of a cluster lifted off its slab, with the search for lower states, in the DFT code, 2 runs (5 atoms): 34 to 37 s each on one H100.", "PBEsol points that relax a cluster, with the search for lower states (first steps chosen on PET-OMat-S v1.0.0, corrected to them), in the DFT code (101 atoms): 36 s on one H100.", "rev-vdW-DF2 points that relax a cluster, with the search for lower states (first steps chosen on PET-OMat-S v1.0.0, corrected to them), in the DFT code (101 atoms): 42 s on one H100."]}